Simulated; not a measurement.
{"formula": "Sr7Y6F31", "space_group": "R3", "property": "spontaneous polarisation and its reversal", "method": {"name": "r²SCAN, with a search for a non-polar structure from which the Berry phase could be followed, at 0 K", "program": "The DFT code, with our own scripts for that search", "known_error": "The error of these figures isn't known, since our tests against measurement counted no such run."}, "notes": ["The search went on to far references, which take a large shear, or a shift of over 1.2 Å for some atom or 0.56 Å as a root mean square.", "Of two far references that were found, DFT was given only the one that a learned potential, PET-OMat, chose after relaxing each itself. No value here is the potential's.", "References were sought only in the crystal's primitive cell. An antipolar order that needs a larger cell wasn't tried, and could lie far lower, even below the crystal.", "The remaining notes are on the crystal's structure and ground state.", "r²SCAN can choose the wrong magnetic order, or give one to a crystal that really has none."], "caution": "The crystal's structure or ground state is in some doubt; see the notes after the results.", "values": {"spontaneous_polarisation_μC_per_cm2": null, "switching_barrier_upper_bound_meV_per_atom": null, "polar_well_depth_upper_bound_meV_per_atom": null, "ideal_switching_field_upper_bound_MV_per_cm": null}, "structure": {"cell": {"a": 14.385, "c": 9.89}, "sites": [["Sr", "3a", 0, 0, 0], ["Sr", "9b", 0.0097, 0.5752, 0.6802], ["Sr", "9b", 0.1007, 0.3427, 0.6718], ["Y", "9b", 0.0512, 0.1784, 0.3293], ["Y", "9b", 0.1827, 0.1302, 0.6896], ["F", "3a", 0, 0, 0.4016], ["F", "9b", 0.0208, 0.5776, 0.9317], ["F", "9b", 0.0288, 0.6035, 0.4287], ["F", "9b", 0.0407, 0.1441, 0.7699], ["F", "9b", 0.0512, 0.8382, 0.5096], ["F", "9b", 0.0508, 0.185, 0.0941], ["F", "9b", 0.0906, 0.3624, 0.9231], ["F", "9b", 0.1081, 0.3532, 0.4192], ["F", "9b", 0.1525, 0.1092, 0.2484], ["F", "9b", 0.1718, 0.4542, 0.1748], ["F", "9b", 0.1878, 0.1362, 0.9245]], "relaxed_in": "r²SCAN", "starting_structure": "a guess, made by putting other elements into another crystal's structure, and relaxing or resizing it with learned potentials"}, "ground_state": {"method": "r²SCAN", "program": "dft", "energy_above_hull_meV_per_atom": 11, "magnetic_order": "ferromagnetic", "kind_of_order_is_decided_in_this_method": false}, "notes_on_the_results": {"notes": ["No polarisation or barrier is given. The reference is a non-polar structure halfway to the reversed crystal, but it came out with no gap, or one under 0.15 eV, which in a magnet may be a failing of the calculation. Each atom is taken straight to a nearby place of its kind in the reversed copy, so routes on which a group turns far, and most on which layers slide, aren't tried.", "Relaxed with its symmetry held, the reference has space group R-3, and came out 17.7 meV per atom above the crystal.", "With its own axes and origin, it has a = 14.438 Å and c = 9.845 Å, with Sr at 3a (0, 0, 0), Sr at 18f (0.0116, 0.4352, 0.672), Y at 18f (0.052, 0.8683, 0.3259), F at 3b (0, 0, 0.5), F at 18f (0.0234, 0.4417, 0.9235), F at 18f (0.028, 0.4272, 0.4207), F at 18f (0.0383, 0.9022, 0.7468), F at 18f (0.0505, 0.8656, 0.0865) and F at 18f (0.0558, 0.2236, 0.5021).", "This reference did relax, but we give no depth for the polar well where a calculation on its route failed or is in doubt.", "A far one, in space group R-3m, lies 266 meV per atom above the crystal. It gives no polarisation, since it came out with no gap, or one under 0.15 eV, which in a magnet may be a failing of the calculation.", "The remaining notes are on the crystal's structure and ground state.", "The crystal's relaxation moved far from the starting structure.", "The magnetic order is undecided, since no order with opposed spins was tried.", "Where a spin is spread over several atoms, as here, the gap in r²SCAN was typically about half of HSE06's in our tests."]}, "run_times": {"this_property": ["r²SCAN relaxation, 7 runs (44 atoms): from 28 s (4×4×4 k-mesh, 5 steps) to 4.2 min (3×3×3 k-mesh, spin-polarised, 15 steps) on 16 vCPUs, summing to 12 min.", "The learned potential PET-OMat, screening of polarisation-switching paths (44 atoms, 2 paths): 41 s on 4 vCPUs (AMD EPYC).", "Together these used 3.2 vCPU-hours."]}}